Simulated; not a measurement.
{"title": "Mg (adatom) + In (top layer) → Mg (top layer) + In (adatom), on InN(11-20)", "sort": "incorporation of an adatom", "process": "epitaxy on InN from the vapour, or its doping, pretreatment or contamination", "equation": "Mg (adatom) + In (top layer) → Mg (top layer) + In (adatom)", "surface": "InN(11-20): the unreconstructed a-plane. It is clean.", "series": [{"series": "incorporation of an adatom, as the crystal changes (dopant: Mg; its sublattice: cation sites; face: (11-20); cover: none)", "what_changes": "the crystal", "here": "InN"}, {"series": "incorporation of an adatom, as the face changes (dopant: Mg; its sublattice: cation sites; crystal: InN; cover: none)", "what_changes": "the face", "here": "(11-20)"}, {"series": "incorporation of an adatom, as the dopant changes (its sublattice: cation sites; crystal: InN; face: (11-20); cover: none)", "what_changes": "the dopant", "here": "Mg"}], "method": {"slab": "The slab has 5 atomic layers, and was built at the bulk's r²SCAN+rVV10 lattice constants. Its lowest layer is held, as is the underside's ending of H. The top's reconstruction and cover were chosen, and weren't tested against others. For this record DFT relaxed all but the 32 held atoms of the slab's 97 (In₄₀MgN₄₀H₁₆), in a periodic cell of 12.25 by 11.41 Å at 90° (1.40 nm²) that is 22.5 Å high.", "dft": "Plane-wave PAW DFT in our DFT code, with a cutoff of 510 eV (around which the plane waves fade out), a 2×2 mesh of k-points shifted from Γ by 0.5 and 0.5 of a step, Gaussian smearing of 0.02 eV and a dipole correction. Structures were converged on r²SCAN+rVV10's own forces, to 0.03 eV/Å unless a doubt says otherwise, by our optimiser, in which a learned potential only chooses the next point. Each energy is then a single point with a search for lower electronic states, magnetic ones included. The values in HSE06-D3(BJ), rev-vdW-DF2, RPBE and ωB97M-V are such single points on r²SCAN+rVV10's structures, and not those methods' own minima or saddles. RPBE has no dispersion term, so can put a state that dispersion binds, as it does a large adsorbed molecule, far too high.", "search": "Where a state's sites or forms were searched, that was done with the potential PET-MAD (PET-MAD-S 1.6, learned from r²SCAN without spin), with D3(BJ) added. DFT relaxed the lowest few, and its lowest is given, passing over any that were seen to have split or swapped atoms. A lower form may exist."}, "known_errors": ["This sort of energy hasn't been checked against measurements.", "On our structures, mostly of non-metals, VASP's single points repeated 133 of r²SCAN+rVV10's barriers to 0.008 eV on average (1% of their mean size), and 159 reaction energies to 0.012 eV (1%). A finer k-mesh moved such values by under 0.01 eV on average (under 1%), and by 0.17 eV at most.", "Energies are electronic ones, extrapolated to no smearing, with no zero-point, thermal or entropy terms and no spin–orbit coupling. They hold for this slab and coverage, and the slab's size wasn't varied for this case."], "values": [{"quantity": "incorporation energy", "definition": "The change in energy as an adatom of Mg and one In atom of the top layer swap roles, which is negative where that is favoured. Each adatom is in the lowest place that was found near the site, other than those in which it enters the lattice, which can be lower. No path between the two was calculated.", "eV": {"r²SCAN+rVV10": -1.21, "HSE06-D3(BJ)": -1.24, "rev-vdW-DF2": -1.23, "RPBE": -1.32}, "agreement": "The slab's 3 methods with dispersion agree on the sign, and span 0.03 eV, or 2% of r²SCAN+rVV10's value. RPBE, without dispersion, has the same sign as r²SCAN+rVV10."}], "states": {"about": "All of these are r²SCAN+rVV10's, unless a key names another method. An atom's number is its place in the cell, and a bonded neighbour is any atom within about 1.3 times the sum of the covalent radii, which at a saddle can be a mere contact. A slab's gap and edges are those of the whole thin slab at its k-points, surface states and underside included, so they aren't the material's own. Those points omit Γ, so they can overstate even the slab's gap, and serve only to compare states. The dipole is the whole cell's, and is positive where its positive end is on top.", "each": [{"state": "Mg as an adatom", "formula": "In₄₀MgN₄₀H₁₆", "forms_relaxed_by_dft": 4, "bonded_neighbours_Å": {"Mg97": "N12 1.99, In14 2.81, In30 3.21, In10 3.33", "In10": "N7 2.06, N24 2.11, N12 2.13, Mg97 3.33"}, "bader_charges_e": {"Mg97": 1.14, "In10": 1.39}, "gap_eV": {"r²SCAN+rVV10": 0.92, "HSE06-D3(BJ)": 1.33}, "band_edges_from_the_vacuum_eV": {"r²SCAN+rVV10": {"highest_filled": -4.57, "lowest_empty": -3.65}, "HSE06-D3(BJ)": {"highest_filled": -4.72, "lowest_empty": -3.39}}, "dipole_e_Å": 0.71, "positions_Å": "N7 5.04 5.07 14.55; In10 6.95 5.79 14.28; N12 7.21 7.87 14.60; In14 11.25 8.66 14.68; N24 8.17 5.06 12.73; In30 8.22 8.59 12.71; Mg97 8.75 8.12 15.84"}, {"state": "Mg in the top layer, and the In atom that it displaced as an adatom nearby", "formula": "In₄₀MgN₄₀H₁₆", "forms_relaxed_by_dft": 5, "bonded_neighbours_Å": {"In97": "N12 2.12, In14 3.10, In30 3.32, Mg10 3.43", "Mg10": "N7 1.98, N24 2.02, N12 2.05, In97 3.43"}, "bader_charges_e": {"In97": 0.62, "Mg10": 1.67}, "gap_eV": {"r²SCAN+rVV10": 1.45, "HSE06-D3(BJ)": 2.09}, "band_edges_from_the_vacuum_eV": {"r²SCAN+rVV10": {"highest_filled": -5.17, "lowest_empty": -3.72}, "HSE06-D3(BJ)": {"highest_filled": -5.49, "lowest_empty": -3.4}}, "dipole_e_Å": 0.65, "positions_Å": "N7 5.14 5.15 14.51; Mg10 6.98 5.81 14.25; N12 7.26 7.82 14.54; In14 11.45 8.73 14.39; N24 8.15 5.08 12.77; In30 8.21 8.59 12.70; In97 8.82 8.16 15.93"}]}, "run_times": ["relaxations with the learned potential PET-MAD and D3(BJ), 2 runs (97 atoms): 73 to 139 s each on 8 vCPUs (Intel Xeon).", "r²SCAN+rVV10 relaxation in our DFT code, with the learned potential PET-MAD choosing the steps, 9 runs (97 atoms): 41 to 134 s each on 16 vCPUs (AMD EPYC, Intel Xeon).", "r²SCAN+rVV10 single point in our DFT code, with a search for lower electronic states, 9 runs (97 atoms): 96 to 229 s each on 16 vCPUs (AMD EPYC).", "rev-vdW-DF2 single point in our DFT code, with a search for lower electronic states, 2 runs (97 atoms): 137 to 213 s each on 16 vCPUs (AMD EPYC, Intel Xeon).", "RPBE single point in our DFT code, with a search for lower electronic states, 2 runs (97 atoms): 133 to 143 s each on 16 vCPUs (Intel Xeon).", "HSE06-D3(BJ) single point in our DFT code, with a search for lower electronic states, 2 runs (97 atoms): 910 to 1,536 s each on 16 vCPUs (AMD EPYC, Intel Xeon).", "ωB97M-V single point in our DFT code, with a search for lower electronic states (97 atoms): 4,052 s on 16 vCPUs (Intel Xeon)."]}